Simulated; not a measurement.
{"formula": "Sr2As3", "space_group": "Pnna", "property": "Bader charges", "method": {"name": "r²SCAN+rVV10, with Bader's analysis of the density", "program": "our DFT code", "known_error": "In our tests on over 100 crystals, our DFT code's and VASP's mean charges of an element differed by 0.01 e in the median, and by about 0.3 e at most, in perchlorates, where our DFT code's match a calculation with all the electrons."}, "notes": ["Sites are numbered by element in the order of the structure's list, and are given only where an element's atoms differ by 0.05 e or more.", "A Bader charge is not an oxidation state: in a salt it's usually smaller, and in an alloy it also counts how the atoms share the space.", "Our own script averages the atoms' charges, and gives any maximum of the density on a bond between two like atoms of a non-metal or metalloid to those atoms.", "Electrons between the atoms, as in an electride, count as an atom's unless the density has a maximum there."], "values": {"mean_charges_e": {"Sr": 1.4, "As": -0.94}, "charges_of_unlike_sites_e": {"As1": -1.14, "As2": -0.83}, "mean_basin_volumes_Å3": {"Sr": 19.4, "As": 31.6}}, "structure": {"cell": {"a": 14.237, "b": 6.162, "c": 6.093}, "sites": [["Sr", "4c", 0.25, 0, 0.0299], ["Sr", "4d", -0.0007, 0.25, 0.25], ["As", "4d", 0.415, 0.25, 0.25], ["As", "8e", 0.1647, 0.0371, 0.5453]], "relaxed_in": "r²SCAN+rVV10", "starting_structure": "a guess, made by putting other elements into another crystal's structure, and relaxing or resizing it with learned potentials"}, "ground_state": {"method": "r²SCAN+rVV10", "program": "our DFT code", "energy_above_hull_meV_per_atom": 56, "magnetic_order": "none"}, "notes_on_the_results": {"notes": ["The remaining notes are on the crystal's structure and ground state.", "Another structure of this formula, one built by analogy with a form of Sr₂Sb₃, in space group P2_1/c, lies 54 meV per atom below the crystal."]}, "run_times": {"this_property": ["Our DFT code, r²SCAN+rVV10 single point with Bader charges (20 atoms, 168 k-points): 26 s on 16 vCPUs (AMD EPYC)."]}}